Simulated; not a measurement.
{"formula": "Mg8PdZn3", "space_group": "P2", "property": "Bader charges", "method": {"name": "r²SCAN, with Bader's analysis of the density", "program": "our DFT code", "known_error": "In our tests on over 100 crystals, our DFT code's and VASP's mean charges of an element differed by 0.01 e in the median, and by about 0.3 e at most, in perchlorates, where our DFT code's match a calculation with all the electrons."}, "notes": ["Sites are numbered by element in the order of the structure's list, and are given only where an element's atoms differ by 0.05 e or more.", "A Bader charge is not an oxidation state: in a salt it's usually smaller, and in an alloy it also counts how the atoms share the space.", "Our own script averages the atoms' charges, and gives any maximum of the density on a bond between two like atoms of a non-metal or metalloid to those atoms.", "Electrons between the atoms, as in an electride, count as an atom's unless the density has a maximum there."], "values": {"mean_charges_e": {"Mg": 1.3, "Pd": -3.33, "Zn": -2.37}, "charges_of_unlike_sites_e": {"Mg1": 1.21, "Mg2": 1.19, "Mg3": 1.33, "Mg4": 1.17, "Mg5": 1.3, "Mg6": 1.3, "Mg7": 1.32, "Mg8": 1.2, "Mg9": 1.19, "Mg10": 1.33, "Mg11": 1.19, "Mg12": 1.31, "Mg13": 1.36, "Mg14": 1.35, "Mg15": 1.39, "Mg16": 1.36, "Mg17": 1.32, "Mg18": 1.35, "Zn1": -2.62, "Zn2": -2.64, "Zn3": -2.63, "Zn4": -2.44, "Zn5": -2.03, "Zn6": -2.03, "Zn7": -2.42, "Zn8": -2.06, "Zn9": -2.44}, "mean_basin_volumes_Å3": {"Mg": 9.4, "Pd": 43.7, "Zn": 36.9}}, "structure": {"cell": {"a": 5.356, "b": 27.717, "c": 5.361, "beta": 119.97}, "sites": [["Mg", "1a", 0, 0, 0], ["Mg", "1a", 0, 0.1103, 0], ["Mg", "1a", 0, 0.4985, 0], ["Mg", "1a", 0, 0.6094, 0], ["Mg", "1b", 0, 0.333, 0.5], ["Mg", "1b", 0, 0.4447, 0.5], ["Mg", "1b", 0, 0.8311, 0.5], ["Mg", "1b", 0, 0.9424, 0.5], ["Mg", "1c", 0.5, 0.1676, 0], ["Mg", "1c", 0.5, 0.2789, 0], ["Mg", "1c", 0.5, 0.6659, 0], ["Mg", "1c", 0.5, 0.7768, 0], ["Mg", "2e", 0.1597, 0.722, 0.326], ["Mg", "2e", 0.1606, 0.2239, 0.3261], ["Mg", "2e", 0.3267, 0.3886, 0.1537], ["Mg", "2e", 0.327, 0.8864, 0.1611], ["Mg", "2e", 0.3329, 0.0551, 0.6675], ["Mg", "2e", 0.3341, 0.5533, 0.6743], ["Pd", "1a", 0, 0.3063, 0], ["Pd", "1a", 0, 0.8044, 0], ["Pd", "1c", 0.5, 0.4706, 0], ["Zn", "1b", 0, 0.1396, 0.5], ["Zn", "1b", 0, 0.6376, 0.5], ["Zn", "1c", 0.5, 0.9706, 0], ["Zn", "1d", 0.5, 0.1397, 0.5], ["Zn", "1d", 0.5, 0.3067, 0.5], ["Zn", "1d", 0.5, 0.4707, 0.5], ["Zn", "1d", 0.5, 0.6377, 0.5], ["Zn", "1d", 0.5, 0.804, 0.5], ["Zn", "1d", 0.5, 0.9705, 0.5]], "relaxed_in": "r²SCAN", "starting_structure": "a guess, made by putting other elements into another crystal's structure, and relaxing or resizing it with learned potentials"}, "ground_state": {"method": "r²SCAN", "program": "our DFT code", "energy_above_hull_meV_per_atom": 0, "magnetic_order": "none"}, "run_times": {"this_property": ["Our DFT code, r²SCAN single point with Bader charges (36 atoms, 180 k-points): 2.9 min on 16 vCPUs (Intel Xeon)."]}}